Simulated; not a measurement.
{"series": "Thermal ALD on RhAl(110) with AlCl3 and then H2", "what_changes": "the metal's precursor", "about": "These values are gathered from the members' own records, and the series may have further members that aren't given here. A pair of members is compared in the methods that have both. The methods disagree on it if two put it in opposite orders, each by more than any stated margin, and it's otherwise too close to tell if one is within that margin. Signs are counted likewise. A percentage is null where the mean size is within the margin. Agreement between methods doesn't show that they're right.", "quantities": [{"quantity": "the lowest temperature at which the film grows, limited or not, in K", "methods_and_checks": ["Our own mean-field simulations of thermal ALD on one face of the film, every 25 °C from 50 to 650 °C, with rate constants from plane-wave DFT: rev-vdW-DF2's structures and vibrations, and each functional's single points. Doses are 10 Pa of the precursor for 2 s and 100 Pa of each co-reactant for 10 s. optB88-vdW is close kin to rev-vdW-DF2, and RPBE has no dispersion, which can give a molecule a false barrier to landing. The model has only the film's own surface and buries free carbon only where a quantity says so, so it can miss the decomposition that ends a real window. It assumes that by-products never return, so that an uphill cycle can run, that a dose of Si or B limits itself, and that just one layer of a compound film can react in a cycle, and mixes freely. It also assumes that H and a co-reactant's own species don't crowd the precursor's, though in DFT's layers they do. Many windows rest on that, so a note gives rev-vdW-DF2's value with shared crowding where it differs. Each cycle has its own list of steps, whose choice can change a carbon-bearing precursor's growth hundreds of times, and decide whether there is any. A full layer can jam, since a step's products need their whole size in it, which can give a false lack of growth. Growth can be very sensitive to those sizes: making one residue 7% smaller cut one cycle's a hundredfold, and giving fragments that differ only in H their own sizes, in place of one, moved some onsets by over 200 K, in several functionals alike. Growth counts as the film's where it's near its composition, the precursor doesn't go on depositing with its residues, and no one foreign solid stays favoured, with over one atom a nm² of its foreign elements on the face, through all the doses (in unlimited growth, the precursor's) of the last cycle, or of most of the last ones where they swing. One usually is after some dose, so a real film may be impure. Growth doesn't count as self-limited where a longer dose of the precursor, or of a co-reactant with Al or Zn, was found to raise the deposit steeply, to several layers. All four functionals put every checked deposition from a halide, a carbonyl or RuO4 too far uphill, by about half of its enthalpy's mean size, so a lack of growth, or etching, may be false even where they agree. This model missed our pass mark against published processes (70% of each outcome right, and temperatures within 50 K, better than guessing their median and 75% in order). So did an earlier version, whose cases guided its changes. It ran at its own doses, on flat faces, and is fitted to no case, but wasn't built blind to any. Growth counted, self-limited or not, at any temperature that the paper tried, unless one foreign solid stayed favoured. The figures are rev-vdW-DF2's. Its new cases are too few for a pass. Of 6 processes that grew the metal, it grew it in 3, but all of those are just old cases with one more dose. In 6 that grew an oxide or a nitride, it grew no metal, but nothing else either. For 7 precursors, its temperatures of decomposition were a mean 219 K from the published ones (42% of the absolute temperature; +162 K with its sign), or 120 K (23%; +40 K) if their carbon can become graphite, against 85 K for guessing their median. Many of the published ones are only upper bounds, and one is disputed. On the old cases, which are no test of the changes, it grew the metal in 19 of the 24 that did (RPBE in 4, and rev-vdW-DF2 in 2 if every adsorbate crowds every other), and wrongly in 3 of the 11 that didn't. It was off by 78 K (16%; +58 K) in 18 lowest reported temperatures of growth, against 47 K for guessing, and by 267 K (50%; +255 K) in 8 of decomposition, or 126 K (24%; +37 K) with graphite, against 86 K. Temperatures outside 50 to 650 °C count as those ends, and without graphite 9 of the 15 precursors didn't decompose below 650 °C. Most of the processes that grew the metal burn the ligands of Ru, Rh or Ir, and none confirms the model's growth from a chloride, or of a silicide or an aluminide. The model also missed our pass mark on published processes for Co, Cu, Ni, Pt, W and four nitrides, with no silicide or aluminide among them. They were listed beforehand, but the model was then changed after runs on closely related cycles, and a few weren't calculated. In rev-vdW-DF2 it grew the metal in 13 of 15 that did (7 if every adsorbate crowds every other, and 4 in RPBE), though two of those were only a Cu precursor's own decomposition. The count stayed at 13 until more of nitrogen's steps were added, which made it 14, but that came after these results had been seen, so the gain is no test. It grew the metal in just 2 of 12 more that had been set aside as poorer tests. It grew a conducting nitride in 2 of 10 that did, and only from 450 °C. Of 28 that gave an oxide, another nitride or nothing, it wrongly grew the conductor in 11 (4 with that crowding), and nothing in 14. With O₂ or O₃ as the only co-reactant, all 12 processes of Co, Cu, Ni and W really gave oxides, but it gave the metal in 7. It was off by a mean 122 K (23% of the absolute temperature; +89 K with its sign) in 11 lowest reported temperatures of growth, most of all on the nitrides, against 79 K for guessing their median. In 11 temperatures of decomposition, many only bounds and none on Cu or Ni, it was off by 264 K (51%; +264 K), or 135 K (26%; +84 K) with graphite, against 66 K. Those figures count as 650 °C the 2 that didn't grow below that, and the 7 that didn't decompose (1 with graphite)."], "members": [{"member": "Rh(C2H4)2Cp", "note": "None up to 923 K in optB88-vdW and RPBE. With shared crowding, none. At 325 °C rev-vdW-DF2 favours solid C after Rh(C2H4)2Cp, by 0.91 eV an atom; and C after AlCl3, by 1.18 eV an atom. The model keeps such atoms on top, for another dose to remove, so a real film may be less pure, or that solid. The precursor's carbon has no sink in the model's main runs, so any that stays shuts the face, and limits the growth by assumption. A lack of deposition by the precursor alone, or a window's upper end, is therefore no sign that it's stable. In the other limit, if its carbon can also become graphite with no barrier, which may be too easy, the precursor alone first goes on depositing at 425 °C in rev-vdW-DF2. Only bare C atoms and chains become graphite, so any other fragments can jam the face, and delay that by over 100 K.", "rev-vdW-DF2": 523.0, "r²SCAN+rVV10": 598.0}, {"member": "Rh(CH2CHCH2)(CO)2", "note": "None up to 923 K in rev-vdW-DF2, r²SCAN+rVV10, optB88-vdW and RPBE. The precursor's carbon has no sink in the model's main runs, so any that stays shuts the face, and limits the growth by assumption. A lack of deposition by the precursor alone, or a window's upper end, is therefore no sign that it's stable. In the other limit, if its carbon can also become graphite with no barrier, which may be too easy, the precursor alone first goes on depositing at 375 °C in rev-vdW-DF2. Only bare C atoms and chains become graphite, so any other fragments can jam the face, and delay that by over 100 K."}, {"member": "Rh(CH2CHCH2)3", "note": "None up to 923 K in RPBE. With shared crowding, none. At 325 °C rev-vdW-DF2 favours solid C after Rh(CH2CHCH2)3, by 1.25 eV an atom; and C after AlCl3, by 1.42 eV an atom. The model keeps such atoms on top, for another dose to remove, so a real film may be less pure, or that solid. The precursor's carbon has no sink in the model's main runs, so any that stays shuts the face, and limits the growth by assumption. A lack of deposition by the precursor alone, or a window's upper end, is therefore no sign that it's stable. In the other limit, if its carbon can also become graphite with no barrier, which may be too easy, the precursor alone first goes on depositing at 325 °C in rev-vdW-DF2. Only bare C atoms and chains become graphite, so any other fragments can jam the face, and delay that by over 100 K.", "rev-vdW-DF2": 498.0, "r²SCAN+rVV10": 573.0, "optB88-vdW": 523.0}, {"member": "Rh(Me-amd)(CO)2", "note": "None up to 923 K in rev-vdW-DF2, r²SCAN+rVV10, optB88-vdW and RPBE. Any metal from the precursor by itself grows at this compound face's rates, though it would soon cover the face, so such growth may be false. As the precursor lands, a ligand already lets go of much of its hold on the metal, so its binding includes that, and its first barriers aren't those of the whole molecule. Whether a search finds such a form is partly chance, and can make similar precursors' binding differ by over 2 eV. The precursor's carbon has no sink in the model's main runs, so any that stays shuts the face, and limits the growth by assumption. A lack of deposition by the precursor alone, or a window's upper end, is therefore no sign that it's stable. In the other limit, if its carbon can also become graphite with no barrier, which may be too easy, the precursor alone first goes on depositing at 100 °C in rev-vdW-DF2. Only bare C atoms and chains become graphite, so any other fragments can jam the face, and delay that by over 100 K."}, {"member": "Rh(acac)(CO)2", "note": "None up to 923 K in rev-vdW-DF2, r²SCAN+rVV10, optB88-vdW and RPBE. The cycles already deposit from 523 K in rev-vdW-DF2 (solid Al2O3), 523 K in optB88-vdW (solid Al2O3) and 623 K in RPBE (solid Al2O3), and only the favouring of that solid keeps this from counting. How much of it would form wasn't calculated. The precursor's carbon has no sink in the model's main runs, so any that stays shuts the face, and limits the growth by assumption. A lack of deposition by the precursor alone, or a window's upper end, is therefore no sign that it's stable. In the other limit, if its carbon can also become graphite with no barrier, which may be too easy, the precursor alone still stops up to 650 °C in rev-vdW-DF2. Other residues, or fragments that don't reach bare C, can still shut the face, so that is no sign of stability either. Near or below the simulated amounts of O*, DFT's layers rebuild the face or react, so their saturation is unsure, and a real face may go on reacting."}, {"member": "Rh(acac)3", "note": "None up to 923 K in optB88-vdW and RPBE. The cycles already deposit from 723 K in rev-vdW-DF2 (solid Al2O3), 773 K in r²SCAN+rVV10 (solid Al2O3) and 848 K in optB88-vdW (solid Al2O3), and only the favouring of that solid keeps this from counting. How much of it would form wasn't calculated. The precursor's carbon has no sink in the model's main runs, so any that stays shuts the face, and limits the growth by assumption. A lack of deposition by the precursor alone, or a window's upper end, is therefore no sign that it's stable. In the other limit, if its carbon can also become graphite with no barrier, which may be too easy, the precursor alone still stops up to 650 °C in rev-vdW-DF2. Other residues, or fragments that don't reach bare C, can still shut the face, so that is no sign of stability either.", "rev-vdW-DF2": 773.0, "r²SCAN+rVV10": 823.0}, {"member": "RhCl3", "note": "None up to 923 K in rev-vdW-DF2, optB88-vdW and RPBE. Any metal from the precursor by itself grows at this compound face's rates, though it would soon cover the face, so such growth may be false. In rev-vdW-DF2, if it is as volatile as RhI3, RhCl3's dose is over 10,000 times its vapour pressure at 50 to 575 °C, so it would probably just condense there. The model doesn't let it, so any growth there may be false. Near or below the simulated amounts of Cl*, DFT's layers rebuild the face or react, so their saturation is unsure, and a real face may go on reacting.", "r²SCAN+rVV10": 548.0}, {"member": "RhCp(CO)2", "note": "None up to 923 K in rev-vdW-DF2, r²SCAN+rVV10 and optB88-vdW. The precursor's carbon has no sink in the model's main runs, so any that stays shuts the face, and limits the growth by assumption. A lack of deposition by the precursor alone, or a window's upper end, is therefore no sign that it's stable. In the other limit, if its carbon can also become graphite with no barrier, which may be too easy, the precursor alone first goes on depositing at 475 °C in rev-vdW-DF2. Only bare C atoms and chains become graphite, so any other fragments can jam the face, and delay that by over 100 K.", "RPBE": 498.0}, {"member": "RhF6", "note": "None up to 923 K in rev-vdW-DF2, r²SCAN+rVV10, optB88-vdW and RPBE. AlCl2F or AlF3 or RhF4 or RhF5 leaves as fast as its vapour pressure in the model allows at 75 to 125 and 375 °C in rev-vdW-DF2; 150 to 225 and 500 to 525 °C in r²SCAN+rVV10; 125 to 175 and 425 °C in optB88-vdW; 150 °C in RPBE. That rate is an upper bound, and the pressure can be several powers of ten off, so any etching, onset or end of growth there is unsure. Near or below the simulated amounts of Cl* and F*, DFT's layers rebuild the face or react, so their saturation is unsure, and a real face may go on reacting."}, {"member": "RhH(PF3)4", "note": "None up to 923 K in rev-vdW-DF2, r²SCAN+rVV10, optB88-vdW and RPBE. The cycles already deposit from 873 K in rev-vdW-DF2 (solid Rh2P), 498 K in r²SCAN+rVV10 (solid Rh2P) and 798 K in optB88-vdW (solid Rh2P), and only the favouring of that solid keeps this from counting. How much of it would form wasn't calculated. Any metal from the precursor by itself grows at this compound face's rates, though it would soon cover the face, so such growth may be false. AlCl2F or AlF3 leaves as fast as its vapour pressure in the model allows at 375 °C in rev-vdW-DF2; 175 and 525 to 575 °C in r²SCAN+rVV10; 150 and 425 to 450 °C in optB88-vdW. That rate is an upper bound, and the pressure can be several powers of ten off, so any etching, onset or end of growth there is unsure. Growth counts as self-limited at 625 to 650 °C in r²SCAN+rVV10, though it's unlimited at a lower temperature. Only thresholds tell the two apart, so it may still rise in step with the dose."}, {"member": "[RhCl(CO)2]2", "note": "None up to 923 K in optB88-vdW and RPBE. With shared crowding, none. Any metal from the precursor by itself grows at this compound face's rates, though it would soon cover the face, so such growth may be false. The precursor's carbon has no sink in the model's main runs, so any that stays shuts the face, and limits the growth by assumption. A lack of deposition by the precursor alone, or a window's upper end, is therefore no sign that it's stable. In the other limit, if its carbon can also become graphite with no barrier, which may be too easy, the precursor alone first goes on depositing at 250 °C in rev-vdW-DF2. Only bare C atoms and chains become graphite, so any other fragments can jam the face, and delay that by over 100 K. RhCl3 (which is assumed to be as volatile as RhI3) leaves as fast as its vapour pressure in the model allows at 475 to 575 °C in rev-vdW-DF2; 550 to 650 °C in r²SCAN+rVV10; 525 to 600 °C in optB88-vdW. That rate is an upper bound, and the pressure can be several powers of ten off, so any etching, onset or end of growth there is unsure. At 225 °C in rev-vdW-DF2 the cycles don't settle, but swing, and their mean is given. Such swings need the model's uniform layer, and may not be real.", "rev-vdW-DF2": 498.0, "r²SCAN+rVV10": 548.0}, {"member": "[RhCl(PF3)2]2", "note": "None up to 923 K in rev-vdW-DF2, r²SCAN+rVV10, optB88-vdW and RPBE. The cycles already deposit from 548 K in r²SCAN+rVV10 (solid Rh2P), and only the favouring of that solid keeps this from counting. How much of it would form wasn't calculated. Any metal from the precursor by itself grows at this compound face's rates, though it would soon cover the face, so such growth may be false."}], "agreement": {"all methods but RPBE": {"on_each_member's_sign": {"agree": 4, "disagree": 0}, "on_each_pair's_order": {"agree": 3, "disagree": 0, "too_close_to_tell": 3}}, "all methods": {"on_each_member's_sign": {"agree": 4, "disagree": 0}, "on_each_pair's_order": {"agree": 3, "disagree": 0, "too_close_to_tell": 3}}, "rev-vdW-DF2 against r²SCAN+rVV10": {"on_each_member's_sign": {"agree": 4, "disagree": 0}, "on_each_pair's_order": {"agree": 3, "disagree": 0, "too_close_to_tell": 3}, "mean_difference": -62.5, "mean_absolute_difference_as_percent_of_the_mean_size": 9.8, "mean_absolute_difference_in_changes_between_members_as_percent_of_their_mean_size": 11.8}}}, {"quantity": "the lowest temperature at which the precursor by itself goes on depositing its metal, or a carbide, nitride, oxide or phosphide of it, in K", "methods_and_checks": ["Our own mean-field simulations of thermal ALD on one face of the film, every 25 °C from 50 to 650 °C, with rate constants from plane-wave DFT: rev-vdW-DF2's structures and vibrations, and each functional's single points. Doses are 10 Pa of the precursor for 2 s and 100 Pa of each co-reactant for 10 s. optB88-vdW is close kin to rev-vdW-DF2, and RPBE has no dispersion, which can give a molecule a false barrier to landing. The model has only the film's own surface and buries free carbon only where a quantity says so, so it can miss the decomposition that ends a real window. It assumes that by-products never return, so that an uphill cycle can run, that a dose of Si or B limits itself, and that just one layer of a compound film can react in a cycle, and mixes freely. It also assumes that H and a co-reactant's own species don't crowd the precursor's, though in DFT's layers they do. Many windows rest on that, so a note gives rev-vdW-DF2's value with shared crowding where it differs. Each cycle has its own list of steps, whose choice can change a carbon-bearing precursor's growth hundreds of times, and decide whether there is any. A full layer can jam, since a step's products need their whole size in it, which can give a false lack of growth. Growth can be very sensitive to those sizes: making one residue 7% smaller cut one cycle's a hundredfold, and giving fragments that differ only in H their own sizes, in place of one, moved some onsets by over 200 K, in several functionals alike. Growth counts as the film's where it's near its composition, the precursor doesn't go on depositing with its residues, and no one foreign solid stays favoured, with over one atom a nm² of its foreign elements on the face, through all the doses (in unlimited growth, the precursor's) of the last cycle, or of most of the last ones where they swing. One usually is after some dose, so a real film may be impure. Growth doesn't count as self-limited where a longer dose of the precursor, or of a co-reactant with Al or Zn, was found to raise the deposit steeply, to several layers. All four functionals put every checked deposition from a halide, a carbonyl or RuO4 too far uphill, by about half of its enthalpy's mean size, so a lack of growth, or etching, may be false even where they agree. This model missed our pass mark against published processes (70% of each outcome right, and temperatures within 50 K, better than guessing their median and 75% in order). So did an earlier version, whose cases guided its changes. It ran at its own doses, on flat faces, and is fitted to no case, but wasn't built blind to any. Growth counted, self-limited or not, at any temperature that the paper tried, unless one foreign solid stayed favoured. The figures are rev-vdW-DF2's. Its new cases are too few for a pass. Of 6 processes that grew the metal, it grew it in 3, but all of those are just old cases with one more dose. In 6 that grew an oxide or a nitride, it grew no metal, but nothing else either. For 7 precursors, its temperatures of decomposition were a mean 219 K from the published ones (42% of the absolute temperature; +162 K with its sign), or 120 K (23%; +40 K) if their carbon can become graphite, against 85 K for guessing their median. Many of the published ones are only upper bounds, and one is disputed. On the old cases, which are no test of the changes, it grew the metal in 19 of the 24 that did (RPBE in 4, and rev-vdW-DF2 in 2 if every adsorbate crowds every other), and wrongly in 3 of the 11 that didn't. It was off by 78 K (16%; +58 K) in 18 lowest reported temperatures of growth, against 47 K for guessing, and by 267 K (50%; +255 K) in 8 of decomposition, or 126 K (24%; +37 K) with graphite, against 86 K. Temperatures outside 50 to 650 °C count as those ends, and without graphite 9 of the 15 precursors didn't decompose below 650 °C. Most of the processes that grew the metal burn the ligands of Ru, Rh or Ir, and none confirms the model's growth from a chloride, or of a silicide or an aluminide. The model also missed our pass mark on published processes for Co, Cu, Ni, Pt, W and four nitrides, with no silicide or aluminide among them. They were listed beforehand, but the model was then changed after runs on closely related cycles, and a few weren't calculated. In rev-vdW-DF2 it grew the metal in 13 of 15 that did (7 if every adsorbate crowds every other, and 4 in RPBE), though two of those were only a Cu precursor's own decomposition. The count stayed at 13 until more of nitrogen's steps were added, which made it 14, but that came after these results had been seen, so the gain is no test. It grew the metal in just 2 of 12 more that had been set aside as poorer tests. It grew a conducting nitride in 2 of 10 that did, and only from 450 °C. Of 28 that gave an oxide, another nitride or nothing, it wrongly grew the conductor in 11 (4 with that crowding), and nothing in 14. With O₂ or O₃ as the only co-reactant, all 12 processes of Co, Cu, Ni and W really gave oxides, but it gave the metal in 7. It was off by a mean 122 K (23% of the absolute temperature; +89 K with its sign) in 11 lowest reported temperatures of growth, most of all on the nitrides, against 79 K for guessing their median. In 11 temperatures of decomposition, many only bounds and none on Cu or Ni, it was off by 264 K (51%; +264 K), or 135 K (26%; +84 K) with graphite, against 66 K. Those figures count as 650 °C the 2 that didn't grow below that, and the 7 that didn't decompose (1 with graphite)."], "members": [{"member": "Rh(C2H4)2Cp", "note": "No temperature can be given in rev-vdW-DF2, r²SCAN+rVV10, optB88-vdW and RPBE. The precursor's carbon has no sink in the model's main runs, so any that stays shuts the face, and limits the growth by assumption. A lack of deposition by the precursor alone, or a window's upper end, is therefore no sign that it's stable. In the other limit, if its carbon can also become graphite with no barrier, which may be too easy, the precursor alone first goes on depositing at 425 °C in rev-vdW-DF2. Only bare C atoms and chains become graphite, so any other fragments can jam the face, and delay that by over 100 K."}, {"member": "Rh(CH2CHCH2)(CO)2", "note": "No temperature can be given in rev-vdW-DF2, r²SCAN+rVV10, optB88-vdW and RPBE. With shared crowding, 623 K. The precursor's carbon has no sink in the model's main runs, so any that stays shuts the face, and limits the growth by assumption. A lack of deposition by the precursor alone, or a window's upper end, is therefore no sign that it's stable. In the other limit, if its carbon can also become graphite with no barrier, which may be too easy, the precursor alone first goes on depositing at 375 °C in rev-vdW-DF2. Only bare C atoms and chains become graphite, so any other fragments can jam the face, and delay that by over 100 K."}, {"member": "Rh(CH2CHCH2)3", "note": "No temperature can be given in rev-vdW-DF2, r²SCAN+rVV10, optB88-vdW and RPBE. The precursor's carbon has no sink in the model's main runs, so any that stays shuts the face, and limits the growth by assumption. A lack of deposition by the precursor alone, or a window's upper end, is therefore no sign that it's stable. In the other limit, if its carbon can also become graphite with no barrier, which may be too easy, the precursor alone first goes on depositing at 325 °C in rev-vdW-DF2. Only bare C atoms and chains become graphite, so any other fragments can jam the face, and delay that by over 100 K."}, {"member": "Rh(Me-amd)(CO)2", "note": "Any metal from the precursor by itself grows at this compound face's rates, though it would soon cover the face, so such growth may be false. As the precursor lands, a ligand already lets go of much of its hold on the metal, so its binding includes that, and its first barriers aren't those of the whole molecule. Whether a search finds such a form is partly chance, and can make similar precursors' binding differ by over 2 eV. The precursor's carbon has no sink in the model's main runs, so any that stays shuts the face, and limits the growth by assumption. A lack of deposition by the precursor alone, or a window's upper end, is therefore no sign that it's stable. In the other limit, if its carbon can also become graphite with no barrier, which may be too easy, the precursor alone first goes on depositing at 100 °C in rev-vdW-DF2. Only bare C atoms and chains become graphite, so any other fragments can jam the face, and delay that by over 100 K.", "rev-vdW-DF2": 373.0, "r²SCAN+rVV10": 373.0, "optB88-vdW": 348.0, "RPBE": 348.0}, {"member": "Rh(acac)(CO)2", "note": "No temperature can be given in rev-vdW-DF2, r²SCAN+rVV10, optB88-vdW and RPBE. The precursor's carbon has no sink in the model's main runs, so any that stays shuts the face, and limits the growth by assumption. A lack of deposition by the precursor alone, or a window's upper end, is therefore no sign that it's stable. In the other limit, if its carbon can also become graphite with no barrier, which may be too easy, the precursor alone still stops up to 650 °C in rev-vdW-DF2. Other residues, or fragments that don't reach bare C, can still shut the face, so that is no sign of stability either. Near or below the simulated amounts of O*, DFT's layers rebuild the face or react, so their saturation is unsure, and a real face may go on reacting."}, {"member": "Rh(acac)3", "note": "No temperature can be given in rev-vdW-DF2, r²SCAN+rVV10, optB88-vdW and RPBE. The precursor's carbon has no sink in the model's main runs, so any that stays shuts the face, and limits the growth by assumption. A lack of deposition by the precursor alone, or a window's upper end, is therefore no sign that it's stable. In the other limit, if its carbon can also become graphite with no barrier, which may be too easy, the precursor alone still stops up to 650 °C in rev-vdW-DF2. Other residues, or fragments that don't reach bare C, can still shut the face, so that is no sign of stability either."}, {"member": "RhCl3", "note": "Any metal from the precursor by itself grows at this compound face's rates, though it would soon cover the face, so such growth may be false. In rev-vdW-DF2, if it is as volatile as RhI3, RhCl3's dose is over 10,000 times its vapour pressure at 50 to 575 °C, so it would probably just condense there. The model doesn't let it, so any growth there may be false. Near or below the simulated amounts of Cl*, DFT's layers rebuild the face or react, so their saturation is unsure, and a real face may go on reacting.", "rev-vdW-DF2": 448.0, "r²SCAN+rVV10": 523.0, "optB88-vdW": 473.0, "RPBE": 398.0}, {"member": "RhCp(CO)2", "note": "No temperature can be given in rev-vdW-DF2, r²SCAN+rVV10, optB88-vdW and RPBE. The precursor's carbon has no sink in the model's main runs, so any that stays shuts the face, and limits the growth by assumption. A lack of deposition by the precursor alone, or a window's upper end, is therefore no sign that it's stable. In the other limit, if its carbon can also become graphite with no barrier, which may be too easy, the precursor alone first goes on depositing at 475 °C in rev-vdW-DF2. Only bare C atoms and chains become graphite, so any other fragments can jam the face, and delay that by over 100 K."}, {"member": "RhF6", "note": "None up to 923 K in rev-vdW-DF2, r²SCAN+rVV10, optB88-vdW and RPBE. AlF3 or RhF5 leaves as fast as its vapour pressure in the model allows at 375 °C in rev-vdW-DF2; 500 to 525 °C in r²SCAN+rVV10; 125 and 425 °C in optB88-vdW. That rate is an upper bound, and the pressure can be several powers of ten off, so any etching, onset or end of growth there is unsure. Near or below the simulated amounts of F*, DFT's layers rebuild the face or react, so their saturation is unsure, and a real face may go on reacting."}, {"member": "RhH(PF3)4", "note": "None up to 923 K in rev-vdW-DF2, optB88-vdW and RPBE. Any metal from the precursor by itself grows at this compound face's rates, though it would soon cover the face, so such growth may be false. AlF3 leaves as fast as its vapour pressure in the model allows at 375 °C in rev-vdW-DF2; 425 °C in optB88-vdW. That rate is an upper bound, and the pressure can be several powers of ten off, so any etching, onset or end of growth there is unsure.", "r²SCAN+rVV10": 473.0}, {"member": "[RhCl(CO)2]2", "note": "Any metal from the precursor by itself grows at this compound face's rates, though it would soon cover the face, so such growth may be false. The precursor's carbon has no sink in the model's main runs, so any that stays shuts the face, and limits the growth by assumption. A lack of deposition by the precursor alone, or a window's upper end, is therefore no sign that it's stable. In the other limit, if its carbon can also become graphite with no barrier, which may be too easy, the precursor alone first goes on depositing at 250 °C in rev-vdW-DF2. Only bare C atoms and chains become graphite, so any other fragments can jam the face, and delay that by over 100 K. RhCl3 (which is assumed to be as volatile as RhI3) leaves as fast as its vapour pressure in the model allows at 475 to 575 °C in rev-vdW-DF2; 550 to 650 °C in r²SCAN+rVV10; 525 to 600 °C in optB88-vdW. That rate is an upper bound, and the pressure can be several powers of ten off, so any etching, onset or end of growth there is unsure.", "rev-vdW-DF2": 523.0, "r²SCAN+rVV10": 573.0, "optB88-vdW": 548.0, "RPBE": 498.0}, {"member": "[RhCl(PF3)2]2", "note": "Any metal from the precursor by itself grows at this compound face's rates, though it would soon cover the face, so such growth may be false.", "rev-vdW-DF2": 673.0, "r²SCAN+rVV10": 748.0, "optB88-vdW": 673.0, "RPBE": 673.0}], "agreement": {"all methods but RPBE": {"on_each_member's_sign": {"agree": 4, "disagree": 0}, "on_each_pair's_order": {"agree": 6, "disagree": 0}}, "all methods": {"on_each_member's_sign": {"agree": 4, "disagree": 0}, "on_each_pair's_order": {"agree": 6, "disagree": 0}}, "rev-vdW-DF2 against r²SCAN+rVV10": {"on_each_member's_sign": {"agree": 4, "disagree": 0}, "on_each_pair's_order": {"agree": 6, "disagree": 0}, "mean_difference": -50.0, "mean_absolute_difference_as_percent_of_the_mean_size": 9.0, "mean_absolute_difference_in_changes_between_members_as_percent_of_their_mean_size": 21.3}, "optB88-vdW against r²SCAN+rVV10": {"on_each_member's_sign": {"agree": 4, "disagree": 0}, "on_each_pair's_order": {"agree": 6, "disagree": 0}, "mean_difference": -43.8, "mean_absolute_difference_as_percent_of_the_mean_size": 7.9, "mean_absolute_difference_in_changes_between_members_as_percent_of_their_mean_size": 14.9}, "RPBE against r²SCAN+rVV10": {"on_each_member's_sign": {"agree": 4, "disagree": 0}, "on_each_pair's_order": {"agree": 6, "disagree": 0}, "mean_absolute_difference_as_percent_of_the_mean_size": 13.5, "mean_absolute_difference_in_changes_between_members_as_percent_of_their_mean_size": 25.5}}}, {"quantity": "the lowest temperature at which one dose of the precursor by itself leaves a C atom a nm² in broken ligands, in K", "methods_and_checks": ["Our own mean-field simulations of thermal ALD on one face of the film, every 25 °C from 50 to 650 °C, with rate constants from plane-wave DFT: rev-vdW-DF2's structures and vibrations, and each functional's single points. Doses are 10 Pa of the precursor for 2 s and 100 Pa of each co-reactant for 10 s. optB88-vdW is close kin to rev-vdW-DF2, and RPBE has no dispersion, which can give a molecule a false barrier to landing. The model has only the film's own surface and buries free carbon only where a quantity says so, so it can miss the decomposition that ends a real window. It assumes that by-products never return, so that an uphill cycle can run, that a dose of Si or B limits itself, and that just one layer of a compound film can react in a cycle, and mixes freely. It also assumes that H and a co-reactant's own species don't crowd the precursor's, though in DFT's layers they do. Many windows rest on that, so a note gives rev-vdW-DF2's value with shared crowding where it differs. Each cycle has its own list of steps, whose choice can change a carbon-bearing precursor's growth hundreds of times, and decide whether there is any. A full layer can jam, since a step's products need their whole size in it, which can give a false lack of growth. Growth can be very sensitive to those sizes: making one residue 7% smaller cut one cycle's a hundredfold, and giving fragments that differ only in H their own sizes, in place of one, moved some onsets by over 200 K, in several functionals alike. Growth counts as the film's where it's near its composition, the precursor doesn't go on depositing with its residues, and no one foreign solid stays favoured, with over one atom a nm² of its foreign elements on the face, through all the doses (in unlimited growth, the precursor's) of the last cycle, or of most of the last ones where they swing. One usually is after some dose, so a real film may be impure. Growth doesn't count as self-limited where a longer dose of the precursor, or of a co-reactant with Al or Zn, was found to raise the deposit steeply, to several layers. All four functionals put every checked deposition from a halide, a carbonyl or RuO4 too far uphill, by about half of its enthalpy's mean size, so a lack of growth, or etching, may be false even where they agree. This model missed our pass mark against published processes (70% of each outcome right, and temperatures within 50 K, better than guessing their median and 75% in order). So did an earlier version, whose cases guided its changes. It ran at its own doses, on flat faces, and is fitted to no case, but wasn't built blind to any. Growth counted, self-limited or not, at any temperature that the paper tried, unless one foreign solid stayed favoured. The figures are rev-vdW-DF2's. Its new cases are too few for a pass. Of 6 processes that grew the metal, it grew it in 3, but all of those are just old cases with one more dose. In 6 that grew an oxide or a nitride, it grew no metal, but nothing else either. For 7 precursors, its temperatures of decomposition were a mean 219 K from the published ones (42% of the absolute temperature; +162 K with its sign), or 120 K (23%; +40 K) if their carbon can become graphite, against 85 K for guessing their median. Many of the published ones are only upper bounds, and one is disputed. On the old cases, which are no test of the changes, it grew the metal in 19 of the 24 that did (RPBE in 4, and rev-vdW-DF2 in 2 if every adsorbate crowds every other), and wrongly in 3 of the 11 that didn't. It was off by 78 K (16%; +58 K) in 18 lowest reported temperatures of growth, against 47 K for guessing, and by 267 K (50%; +255 K) in 8 of decomposition, or 126 K (24%; +37 K) with graphite, against 86 K. Temperatures outside 50 to 650 °C count as those ends, and without graphite 9 of the 15 precursors didn't decompose below 650 °C. Most of the processes that grew the metal burn the ligands of Ru, Rh or Ir, and none confirms the model's growth from a chloride, or of a silicide or an aluminide. The model also missed our pass mark on published processes for Co, Cu, Ni, Pt, W and four nitrides, with no silicide or aluminide among them. They were listed beforehand, but the model was then changed after runs on closely related cycles, and a few weren't calculated. In rev-vdW-DF2 it grew the metal in 13 of 15 that did (7 if every adsorbate crowds every other, and 4 in RPBE), though two of those were only a Cu precursor's own decomposition. The count stayed at 13 until more of nitrogen's steps were added, which made it 14, but that came after these results had been seen, so the gain is no test. It grew the metal in just 2 of 12 more that had been set aside as poorer tests. It grew a conducting nitride in 2 of 10 that did, and only from 450 °C. Of 28 that gave an oxide, another nitride or nothing, it wrongly grew the conductor in 11 (4 with that crowding), and nothing in 14. With O₂ or O₃ as the only co-reactant, all 12 processes of Co, Cu, Ni and W really gave oxides, but it gave the metal in 7. It was off by a mean 122 K (23% of the absolute temperature; +89 K with its sign) in 11 lowest reported temperatures of growth, most of all on the nitrides, against 79 K for guessing their median. In 11 temperatures of decomposition, many only bounds and none on Cu or Ni, it was off by 264 K (51%; +264 K), or 135 K (26%; +84 K) with graphite, against 66 K. Those figures count as 650 °C the 2 that didn't grow below that, and the 7 that didn't decompose (1 with graphite)."], "members": [{"member": "Rh(C2H4)2Cp", "note": "None up to 923 K in RPBE. Perhaps lower in rev-vdW-DF2, r²SCAN+rVV10 and optB88-vdW. The precursor's carbon has no sink in the model's main runs, so any that stays shuts the face, and limits the growth by assumption. A lack of deposition by the precursor alone, or a window's upper end, is therefore no sign that it's stable. In the other limit, if its carbon can also become graphite with no barrier, which may be too easy, the precursor alone first goes on depositing at 425 °C in rev-vdW-DF2. Only bare C atoms and chains become graphite, so any other fragments can jam the face, and delay that by over 100 K.", "rev-vdW-DF2": 323.0, "r²SCAN+rVV10": 323.0, "optB88-vdW": 323.0}, {"member": "Rh(CH2CHCH2)(CO)2", "note": "With shared crowding, 423 K. The precursor's carbon has no sink in the model's main runs, so any that stays shuts the face, and limits the growth by assumption. A lack of deposition by the precursor alone, or a window's upper end, is therefore no sign that it's stable. In the other limit, if its carbon can also become graphite with no barrier, which may be too easy, the precursor alone first goes on depositing at 375 °C in rev-vdW-DF2. Only bare C atoms and chains become graphite, so any other fragments can jam the face, and delay that by over 100 K.", "rev-vdW-DF2": 398.0, "r²SCAN+rVV10": 348.0, "optB88-vdW": 423.0, "RPBE": 398.0}, {"member": "Rh(CH2CHCH2)3", "note": "None up to 923 K in RPBE. Perhaps lower in rev-vdW-DF2, r²SCAN+rVV10 and optB88-vdW. The precursor's carbon has no sink in the model's main runs, so any that stays shuts the face, and limits the growth by assumption. A lack of deposition by the precursor alone, or a window's upper end, is therefore no sign that it's stable. In the other limit, if its carbon can also become graphite with no barrier, which may be too easy, the precursor alone first goes on depositing at 325 °C in rev-vdW-DF2. Only bare C atoms and chains become graphite, so any other fragments can jam the face, and delay that by over 100 K.", "rev-vdW-DF2": 323.0, "r²SCAN+rVV10": 323.0, "optB88-vdW": 323.0}, {"member": "Rh(Me-amd)(CO)2", "note": "With shared crowding, 323 K. Any metal from the precursor by itself grows at this compound face's rates, though it would soon cover the face, so such growth may be false. As the precursor lands, a ligand already lets go of much of its hold on the metal, so its binding includes that, and its first barriers aren't those of the whole molecule. Whether a search finds such a form is partly chance, and can make similar precursors' binding differ by over 2 eV. The precursor's carbon has no sink in the model's main runs, so any that stays shuts the face, and limits the growth by assumption. A lack of deposition by the precursor alone, or a window's upper end, is therefore no sign that it's stable. In the other limit, if its carbon can also become graphite with no barrier, which may be too easy, the precursor alone first goes on depositing at 100 °C in rev-vdW-DF2. Only bare C atoms and chains become graphite, so any other fragments can jam the face, and delay that by over 100 K.", "rev-vdW-DF2": 448.0, "r²SCAN+rVV10": 548.0, "optB88-vdW": 398.0, "RPBE": 773.0}, {"member": "Rh(acac)(CO)2", "note": "Perhaps lower in rev-vdW-DF2, r²SCAN+rVV10, optB88-vdW and RPBE. The precursor's carbon has no sink in the model's main runs, so any that stays shuts the face, and limits the growth by assumption. A lack of deposition by the precursor alone, or a window's upper end, is therefore no sign that it's stable. In the other limit, if its carbon can also become graphite with no barrier, which may be too easy, the precursor alone still stops up to 650 °C in rev-vdW-DF2. Other residues, or fragments that don't reach bare C, can still shut the face, so that is no sign of stability either. Near or below the simulated amounts of O*, DFT's layers rebuild the face or react, so their saturation is unsure, and a real face may go on reacting.", "rev-vdW-DF2": 323.0, "r²SCAN+rVV10": 323.0, "optB88-vdW": 323.0, "RPBE": 323.0}, {"member": "Rh(acac)3", "note": "None up to 923 K in RPBE. Perhaps lower in optB88-vdW. The precursor's carbon has no sink in the model's main runs, so any that stays shuts the face, and limits the growth by assumption. A lack of deposition by the precursor alone, or a window's upper end, is therefore no sign that it's stable. In the other limit, if its carbon can also become graphite with no barrier, which may be too easy, the precursor alone still stops up to 650 °C in rev-vdW-DF2. Other residues, or fragments that don't reach bare C, can still shut the face, so that is no sign of stability either.", "rev-vdW-DF2": 348.0, "r²SCAN+rVV10": 373.0, "optB88-vdW": 323.0}, {"member": "RhCp(CO)2", "note": "With shared crowding, 498 K. The precursor's carbon has no sink in the model's main runs, so any that stays shuts the face, and limits the growth by assumption. A lack of deposition by the precursor alone, or a window's upper end, is therefore no sign that it's stable. In the other limit, if its carbon can also become graphite with no barrier, which may be too easy, the precursor alone first goes on depositing at 475 °C in rev-vdW-DF2. Only bare C atoms and chains become graphite, so any other fragments can jam the face, and delay that by over 100 K.", "rev-vdW-DF2": 423.0, "r²SCAN+rVV10": 398.0, "optB88-vdW": 473.0, "RPBE": 523.0}, {"member": "[RhCl(CO)2]2", "note": "None up to 923 K in rev-vdW-DF2, r²SCAN+rVV10, optB88-vdW and RPBE. Any metal from the precursor by itself grows at this compound face's rates, though it would soon cover the face, so such growth may be false. The precursor's carbon has no sink in the model's main runs, so any that stays shuts the face, and limits the growth by assumption. A lack of deposition by the precursor alone, or a window's upper end, is therefore no sign that it's stable. In the other limit, if its carbon can also become graphite with no barrier, which may be too easy, the precursor alone first goes on depositing at 250 °C in rev-vdW-DF2. Only bare C atoms and chains become graphite, so any other fragments can jam the face, and delay that by over 100 K. RhCl3 (which is assumed to be as volatile as RhI3) leaves as fast as its vapour pressure in the model allows at 475 to 575 °C in rev-vdW-DF2; 550 to 650 °C in r²SCAN+rVV10; 525 to 600 °C in optB88-vdW. That rate is an upper bound, and the pressure can be several powers of ten off, so any etching, onset or end of growth there is unsure."}], "agreement": {"all methods but RPBE": {"on_each_member's_sign": {"agree": 7, "disagree": 0}, "on_each_pair's_order": {"agree": 7, "disagree": 1, "too_close_to_tell": 13}}, "all methods": {"on_each_member's_sign": {"agree": 7, "disagree": 0}, "on_each_pair's_order": {"agree": 7, "disagree": 1, "too_close_to_tell": 13}}, "r²SCAN+rVV10 against rev-vdW-DF2": {"on_each_member's_sign": {"agree": 7, "disagree": 0}, "on_each_pair's_order": {"agree": 8, "disagree": 0, "too_close_to_tell": 13}, "mean_difference": 7.14, "mean_absolute_difference_as_percent_of_the_mean_size": 7.7, "mean_absolute_difference_in_changes_between_members_as_percent_of_their_mean_size": 84.6}, "optB88-vdW against rev-vdW-DF2": {"on_each_member's_sign": {"agree": 7, "disagree": 0}, "on_each_pair's_order": {"agree": 12, "disagree": 0, "too_close_to_tell": 9}, "mean_difference": 0.0, "mean_absolute_difference_as_percent_of_the_mean_size": 5.8, "mean_absolute_difference_in_changes_between_members_as_percent_of_their_mean_size": 61.5}, "RPBE against rev-vdW-DF2": {"on_each_member's_sign": {"agree": 4, "disagree": 0}, "on_each_pair's_order": {"agree": 4, "disagree": 0, "too_close_to_tell": 2}, "mean_difference": 106.0, "mean_absolute_difference_as_percent_of_the_mean_size": 26.7, "mean_absolute_difference_in_changes_between_members_as_percent_of_their_mean_size": 268.7}}}, {"quantity": "the lowest temperature at which the precursor by itself goes on depositing if its carbon can also become graphite with no barrier, in K", "methods_and_checks": ["Our own mean-field simulations of thermal ALD on one face of the film, every 25 °C from 50 to 650 °C, with rate constants from plane-wave DFT: rev-vdW-DF2's structures and vibrations, and each functional's single points. Doses are 10 Pa of the precursor for 2 s and 100 Pa of each co-reactant for 10 s. optB88-vdW is close kin to rev-vdW-DF2, and RPBE has no dispersion, which can give a molecule a false barrier to landing. The model has only the film's own surface and buries free carbon only where a quantity says so, so it can miss the decomposition that ends a real window. It assumes that by-products never return, so that an uphill cycle can run, that a dose of Si or B limits itself, and that just one layer of a compound film can react in a cycle, and mixes freely. It also assumes that H and a co-reactant's own species don't crowd the precursor's, though in DFT's layers they do. Many windows rest on that, so a note gives rev-vdW-DF2's value with shared crowding where it differs. Each cycle has its own list of steps, whose choice can change a carbon-bearing precursor's growth hundreds of times, and decide whether there is any. A full layer can jam, since a step's products need their whole size in it, which can give a false lack of growth. Growth can be very sensitive to those sizes: making one residue 7% smaller cut one cycle's a hundredfold, and giving fragments that differ only in H their own sizes, in place of one, moved some onsets by over 200 K, in several functionals alike. Growth counts as the film's where it's near its composition, the precursor doesn't go on depositing with its residues, and no one foreign solid stays favoured, with over one atom a nm² of its foreign elements on the face, through all the doses (in unlimited growth, the precursor's) of the last cycle, or of most of the last ones where they swing. One usually is after some dose, so a real film may be impure. Growth doesn't count as self-limited where a longer dose of the precursor, or of a co-reactant with Al or Zn, was found to raise the deposit steeply, to several layers. All four functionals put every checked deposition from a halide, a carbonyl or RuO4 too far uphill, by about half of its enthalpy's mean size, so a lack of growth, or etching, may be false even where they agree. This model missed our pass mark against published processes (70% of each outcome right, and temperatures within 50 K, better than guessing their median and 75% in order). So did an earlier version, whose cases guided its changes. It ran at its own doses, on flat faces, and is fitted to no case, but wasn't built blind to any. Growth counted, self-limited or not, at any temperature that the paper tried, unless one foreign solid stayed favoured. The figures are rev-vdW-DF2's. Its new cases are too few for a pass. Of 6 processes that grew the metal, it grew it in 3, but all of those are just old cases with one more dose. In 6 that grew an oxide or a nitride, it grew no metal, but nothing else either. For 7 precursors, its temperatures of decomposition were a mean 219 K from the published ones (42% of the absolute temperature; +162 K with its sign), or 120 K (23%; +40 K) if their carbon can become graphite, against 85 K for guessing their median. Many of the published ones are only upper bounds, and one is disputed. On the old cases, which are no test of the changes, it grew the metal in 19 of the 24 that did (RPBE in 4, and rev-vdW-DF2 in 2 if every adsorbate crowds every other), and wrongly in 3 of the 11 that didn't. It was off by 78 K (16%; +58 K) in 18 lowest reported temperatures of growth, against 47 K for guessing, and by 267 K (50%; +255 K) in 8 of decomposition, or 126 K (24%; +37 K) with graphite, against 86 K. Temperatures outside 50 to 650 °C count as those ends, and without graphite 9 of the 15 precursors didn't decompose below 650 °C. Most of the processes that grew the metal burn the ligands of Ru, Rh or Ir, and none confirms the model's growth from a chloride, or of a silicide or an aluminide. The model also missed our pass mark on published processes for Co, Cu, Ni, Pt, W and four nitrides, with no silicide or aluminide among them. They were listed beforehand, but the model was then changed after runs on closely related cycles, and a few weren't calculated. In rev-vdW-DF2 it grew the metal in 13 of 15 that did (7 if every adsorbate crowds every other, and 4 in RPBE), though two of those were only a Cu precursor's own decomposition. The count stayed at 13 until more of nitrogen's steps were added, which made it 14, but that came after these results had been seen, so the gain is no test. It grew the metal in just 2 of 12 more that had been set aside as poorer tests. It grew a conducting nitride in 2 of 10 that did, and only from 450 °C. Of 28 that gave an oxide, another nitride or nothing, it wrongly grew the conductor in 11 (4 with that crowding), and nothing in 14. With O₂ or O₃ as the only co-reactant, all 12 processes of Co, Cu, Ni and W really gave oxides, but it gave the metal in 7. It was off by a mean 122 K (23% of the absolute temperature; +89 K with its sign) in 11 lowest reported temperatures of growth, most of all on the nitrides, against 79 K for guessing their median. In 11 temperatures of decomposition, many only bounds and none on Cu or Ni, it was off by 264 K (51%; +264 K), or 135 K (26%; +84 K) with graphite, against 66 K. Those figures count as 650 °C the 2 that didn't grow below that, and the 7 that didn't decompose (1 with graphite)."], "members": [{"member": "Rh(C2H4)2Cp", "note": "No temperature can be given in RPBE. The precursor's carbon has no sink in the model's main runs, so any that stays shuts the face, and limits the growth by assumption. A lack of deposition by the precursor alone, or a window's upper end, is therefore no sign that it's stable. In the other limit, if its carbon can also become graphite with no barrier, which may be too easy, the precursor alone first goes on depositing at 425 °C in rev-vdW-DF2. Only bare C atoms and chains become graphite, so any other fragments can jam the face, and delay that by over 100 K.", "rev-vdW-DF2": 698.0, "r²SCAN+rVV10": 723.0, "optB88-vdW": 723.0}, {"member": "Rh(CH2CHCH2)(CO)2", "note": "With shared crowding, 623 K. The precursor's carbon has no sink in the model's main runs, so any that stays shuts the face, and limits the growth by assumption. A lack of deposition by the precursor alone, or a window's upper end, is therefore no sign that it's stable. In the other limit, if its carbon can also become graphite with no barrier, which may be too easy, the precursor alone first goes on depositing at 375 °C in rev-vdW-DF2. Only bare C atoms and chains become graphite, so any other fragments can jam the face, and delay that by over 100 K.", "rev-vdW-DF2": 648.0, "r²SCAN+rVV10": 723.0, "optB88-vdW": 648.0, "RPBE": 623.0}, {"member": "Rh(CH2CHCH2)3", "note": "No temperature can be given in RPBE. With shared crowding, 573 K. The precursor's carbon has no sink in the model's main runs, so any that stays shuts the face, and limits the growth by assumption. A lack of deposition by the precursor alone, or a window's upper end, is therefore no sign that it's stable. In the other limit, if its carbon can also become graphite with no barrier, which may be too easy, the precursor alone first goes on depositing at 325 °C in rev-vdW-DF2. Only bare C atoms and chains become graphite, so any other fragments can jam the face, and delay that by over 100 K.", "rev-vdW-DF2": 598.0, "r²SCAN+rVV10": 648.0, "optB88-vdW": 573.0}, {"member": "Rh(Me-amd)(CO)2", "note": "Any metal from the precursor by itself grows at this compound face's rates, though it would soon cover the face, so such growth may be false. As the precursor lands, a ligand already lets go of much of its hold on the metal, so its binding includes that, and its first barriers aren't those of the whole molecule. Whether a search finds such a form is partly chance, and can make similar precursors' binding differ by over 2 eV. The precursor's carbon has no sink in the model's main runs, so any that stays shuts the face, and limits the growth by assumption. A lack of deposition by the precursor alone, or a window's upper end, is therefore no sign that it's stable. In the other limit, if its carbon can also become graphite with no barrier, which may be too easy, the precursor alone first goes on depositing at 100 °C in rev-vdW-DF2. Only bare C atoms and chains become graphite, so any other fragments can jam the face, and delay that by over 100 K.", "rev-vdW-DF2": 373.0, "r²SCAN+rVV10": 373.0, "optB88-vdW": 348.0, "RPBE": 348.0}, {"member": "Rh(acac)(CO)2", "note": "No temperature can be given in rev-vdW-DF2, r²SCAN+rVV10, optB88-vdW and RPBE. The precursor's carbon has no sink in the model's main runs, so any that stays shuts the face, and limits the growth by assumption. A lack of deposition by the precursor alone, or a window's upper end, is therefore no sign that it's stable. In the other limit, if its carbon can also become graphite with no barrier, which may be too easy, the precursor alone still stops up to 650 °C in rev-vdW-DF2. Other residues, or fragments that don't reach bare C, can still shut the face, so that is no sign of stability either. Near or below the simulated amounts of O*, DFT's layers rebuild the face or react, so their saturation is unsure, and a real face may go on reacting."}, {"member": "Rh(acac)3", "note": "No temperature can be given in rev-vdW-DF2, r²SCAN+rVV10, optB88-vdW and RPBE. The precursor's carbon has no sink in the model's main runs, so any that stays shuts the face, and limits the growth by assumption. A lack of deposition by the precursor alone, or a window's upper end, is therefore no sign that it's stable. In the other limit, if its carbon can also become graphite with no barrier, which may be too easy, the precursor alone still stops up to 650 °C in rev-vdW-DF2. Other residues, or fragments that don't reach bare C, can still shut the face, so that is no sign of stability either."}, {"member": "RhCp(CO)2", "note": "With shared crowding, 773 K. The precursor's carbon has no sink in the model's main runs, so any that stays shuts the face, and limits the growth by assumption. A lack of deposition by the precursor alone, or a window's upper end, is therefore no sign that it's stable. In the other limit, if its carbon can also become graphite with no barrier, which may be too easy, the precursor alone first goes on depositing at 475 °C in rev-vdW-DF2. Only bare C atoms and chains become graphite, so any other fragments can jam the face, and delay that by over 100 K.", "rev-vdW-DF2": 748.0, "r²SCAN+rVV10": 748.0, "optB88-vdW": 773.0, "RPBE": 723.0}, {"member": "[RhCl(CO)2]2", "note": "Any metal from the precursor by itself grows at this compound face's rates, though it would soon cover the face, so such growth may be false. The precursor's carbon has no sink in the model's main runs, so any that stays shuts the face, and limits the growth by assumption. A lack of deposition by the precursor alone, or a window's upper end, is therefore no sign that it's stable. In the other limit, if its carbon can also become graphite with no barrier, which may be too easy, the precursor alone first goes on depositing at 250 °C in rev-vdW-DF2. Only bare C atoms and chains become graphite, so any other fragments can jam the face, and delay that by over 100 K. RhCl3 (which is assumed to be as volatile as RhI3) leaves as fast as its vapour pressure in the model allows at 475 to 575 °C in rev-vdW-DF2; 550 to 650 °C in r²SCAN+rVV10; 525 to 600 °C in optB88-vdW. That rate is an upper bound, and the pressure can be several powers of ten off, so any etching, onset or end of growth there is unsure.", "rev-vdW-DF2": 523.0, "r²SCAN+rVV10": 573.0, "optB88-vdW": 548.0, "RPBE": 498.0}], "agreement": {"all methods but RPBE": {"on_each_member's_sign": {"agree": 6, "disagree": 0}, "on_each_pair's_order": {"agree": 11, "disagree": 0, "too_close_to_tell": 4}}, "all methods": {"on_each_member's_sign": {"agree": 6, "disagree": 0}, "on_each_pair's_order": {"agree": 11, "disagree": 0, "too_close_to_tell": 4}}, "r²SCAN+rVV10 against rev-vdW-DF2": {"on_each_member's_sign": {"agree": 6, "disagree": 0}, "on_each_pair's_order": {"agree": 12, "disagree": 0, "too_close_to_tell": 3}, "mean_difference": 33.3, "mean_absolute_difference_as_percent_of_the_mean_size": 5.6, "mean_absolute_difference_in_changes_between_members_as_percent_of_their_mean_size": 22.4}, "optB88-vdW against rev-vdW-DF2": {"on_each_member's_sign": {"agree": 6, "disagree": 0}, "on_each_pair's_order": {"agree": 14, "disagree": 0, "too_close_to_tell": 1}, "mean_difference": 4.17, "mean_absolute_difference_as_percent_of_the_mean_size": 3.5, "mean_absolute_difference_in_changes_between_members_as_percent_of_their_mean_size": 17.3}, "RPBE against rev-vdW-DF2": {"on_each_member's_sign": {"agree": 4, "disagree": 0}, "on_each_pair's_order": {"agree": 6, "disagree": 0}, "mean_absolute_difference_as_percent_of_the_mean_size": 4.4, "mean_absolute_difference_in_changes_between_members_as_percent_of_their_mean_size": 0.0}}}, {"quantity": "the width of the film's window of self-limited growth up to 400 °C, in K (25 for each temperature in it)", "methods_and_checks": ["Our own mean-field simulations of thermal ALD on one face of the film, every 25 °C from 50 to 650 °C, with rate constants from plane-wave DFT: rev-vdW-DF2's structures and vibrations, and each functional's single points. Doses are 10 Pa of the precursor for 2 s and 100 Pa of each co-reactant for 10 s. optB88-vdW is close kin to rev-vdW-DF2, and RPBE has no dispersion, which can give a molecule a false barrier to landing. The model has only the film's own surface and buries free carbon only where a quantity says so, so it can miss the decomposition that ends a real window. It assumes that by-products never return, so that an uphill cycle can run, that a dose of Si or B limits itself, and that just one layer of a compound film can react in a cycle, and mixes freely. It also assumes that H and a co-reactant's own species don't crowd the precursor's, though in DFT's layers they do. Many windows rest on that, so a note gives rev-vdW-DF2's value with shared crowding where it differs. Each cycle has its own list of steps, whose choice can change a carbon-bearing precursor's growth hundreds of times, and decide whether there is any. A full layer can jam, since a step's products need their whole size in it, which can give a false lack of growth. Growth can be very sensitive to those sizes: making one residue 7% smaller cut one cycle's a hundredfold, and giving fragments that differ only in H their own sizes, in place of one, moved some onsets by over 200 K, in several functionals alike. Growth counts as the film's where it's near its composition, the precursor doesn't go on depositing with its residues, and no one foreign solid stays favoured, with over one atom a nm² of its foreign elements on the face, through all the doses (in unlimited growth, the precursor's) of the last cycle, or of most of the last ones where they swing. One usually is after some dose, so a real film may be impure. Growth doesn't count as self-limited where a longer dose of the precursor, or of a co-reactant with Al or Zn, was found to raise the deposit steeply, to several layers. All four functionals put every checked deposition from a halide, a carbonyl or RuO4 too far uphill, by about half of its enthalpy's mean size, so a lack of growth, or etching, may be false even where they agree. This model missed our pass mark against published processes (70% of each outcome right, and temperatures within 50 K, better than guessing their median and 75% in order). So did an earlier version, whose cases guided its changes. It ran at its own doses, on flat faces, and is fitted to no case, but wasn't built blind to any. Growth counted, self-limited or not, at any temperature that the paper tried, unless one foreign solid stayed favoured. The figures are rev-vdW-DF2's. Its new cases are too few for a pass. Of 6 processes that grew the metal, it grew it in 3, but all of those are just old cases with one more dose. In 6 that grew an oxide or a nitride, it grew no metal, but nothing else either. For 7 precursors, its temperatures of decomposition were a mean 219 K from the published ones (42% of the absolute temperature; +162 K with its sign), or 120 K (23%; +40 K) if their carbon can become graphite, against 85 K for guessing their median. Many of the published ones are only upper bounds, and one is disputed. On the old cases, which are no test of the changes, it grew the metal in 19 of the 24 that did (RPBE in 4, and rev-vdW-DF2 in 2 if every adsorbate crowds every other), and wrongly in 3 of the 11 that didn't. It was off by 78 K (16%; +58 K) in 18 lowest reported temperatures of growth, against 47 K for guessing, and by 267 K (50%; +255 K) in 8 of decomposition, or 126 K (24%; +37 K) with graphite, against 86 K. Temperatures outside 50 to 650 °C count as those ends, and without graphite 9 of the 15 precursors didn't decompose below 650 °C. Most of the processes that grew the metal burn the ligands of Ru, Rh or Ir, and none confirms the model's growth from a chloride, or of a silicide or an aluminide. The model also missed our pass mark on published processes for Co, Cu, Ni, Pt, W and four nitrides, with no silicide or aluminide among them. They were listed beforehand, but the model was then changed after runs on closely related cycles, and a few weren't calculated. In rev-vdW-DF2 it grew the metal in 13 of 15 that did (7 if every adsorbate crowds every other, and 4 in RPBE), though two of those were only a Cu precursor's own decomposition. The count stayed at 13 until more of nitrogen's steps were added, which made it 14, but that came after these results had been seen, so the gain is no test. It grew the metal in just 2 of 12 more that had been set aside as poorer tests. It grew a conducting nitride in 2 of 10 that did, and only from 450 °C. Of 28 that gave an oxide, another nitride or nothing, it wrongly grew the conductor in 11 (4 with that crowding), and nothing in 14. With O₂ or O₃ as the only co-reactant, all 12 processes of Co, Cu, Ni and W really gave oxides, but it gave the metal in 7. It was off by a mean 122 K (23% of the absolute temperature; +89 K with its sign) in 11 lowest reported temperatures of growth, most of all on the nitrides, against 79 K for guessing their median. In 11 temperatures of decomposition, many only bounds and none on Cu or Ni, it was off by 264 K (51%; +264 K), or 135 K (26%; +84 K) with graphite, against 66 K. Those figures count as 650 °C the 2 that didn't grow below that, and the 7 that didn't decompose (1 with graphite)."], "members": [{"member": "Rh(C2H4)2Cp", "note": "With shared crowding, 0 K. At 325 °C rev-vdW-DF2 favours solid C after Rh(C2H4)2Cp, by 0.91 eV an atom; and C after AlCl3, by 1.18 eV an atom. The model keeps such atoms on top, for another dose to remove, so a real film may be less pure, or that solid. The precursor's carbon has no sink in the model's main runs, so any that stays shuts the face, and limits the growth by assumption. A lack of deposition by the precursor alone, or a window's upper end, is therefore no sign that it's stable. In the other limit, if its carbon can also become graphite with no barrier, which may be too easy, the precursor alone first goes on depositing at 425 °C in rev-vdW-DF2. Only bare C atoms and chains become graphite, so any other fragments can jam the face, and delay that by over 100 K.", "rev-vdW-DF2": 175.0, "r²SCAN+rVV10": 100.0, "optB88-vdW": 0.0, "RPBE": 0.0}, {"member": "Rh(CH2CHCH2)(CO)2", "note": "The precursor's carbon has no sink in the model's main runs, so any that stays shuts the face, and limits the growth by assumption. A lack of deposition by the precursor alone, or a window's upper end, is therefore no sign that it's stable. In the other limit, if its carbon can also become graphite with no barrier, which may be too easy, the precursor alone first goes on depositing at 375 °C in rev-vdW-DF2. Only bare C atoms and chains become graphite, so any other fragments can jam the face, and delay that by over 100 K.", "rev-vdW-DF2": 0.0, "r²SCAN+rVV10": 0.0, "optB88-vdW": 0.0, "RPBE": 0.0}, {"member": "Rh(CH2CHCH2)3", "note": "With shared crowding, 0 K. The precursor's own deposition leaves 100 K of rev-vdW-DF2's window if its carbon can also become graphite with no barrier. At 325 °C rev-vdW-DF2 favours solid C after Rh(CH2CHCH2)3, by 1.25 eV an atom; and C after AlCl3, by 1.42 eV an atom. The model keeps such atoms on top, for another dose to remove, so a real film may be less pure, or that solid. The precursor's carbon has no sink in the model's main runs, so any that stays shuts the face, and limits the growth by assumption. A lack of deposition by the precursor alone, or a window's upper end, is therefore no sign that it's stable. In the other limit, if its carbon can also become graphite with no barrier, which may be too easy, the precursor alone first goes on depositing at 325 °C in rev-vdW-DF2. Only bare C atoms and chains become graphite, so any other fragments can jam the face, and delay that by over 100 K.", "rev-vdW-DF2": 200.0, "r²SCAN+rVV10": 125.0, "optB88-vdW": 175.0, "RPBE": 0.0}, {"member": "Rh(Me-amd)(CO)2", "note": "Any metal from the precursor by itself grows at this compound face's rates, though it would soon cover the face, so such growth may be false. As the precursor lands, a ligand already lets go of much of its hold on the metal, so its binding includes that, and its first barriers aren't those of the whole molecule. Whether a search finds such a form is partly chance, and can make similar precursors' binding differ by over 2 eV. The precursor's carbon has no sink in the model's main runs, so any that stays shuts the face, and limits the growth by assumption. A lack of deposition by the precursor alone, or a window's upper end, is therefore no sign that it's stable. In the other limit, if its carbon can also become graphite with no barrier, which may be too easy, the precursor alone first goes on depositing at 100 °C in rev-vdW-DF2. Only bare C atoms and chains become graphite, so any other fragments can jam the face, and delay that by over 100 K.", "rev-vdW-DF2": 0.0, "r²SCAN+rVV10": 0.0, "optB88-vdW": 0.0, "RPBE": 0.0}, {"member": "Rh(acac)(CO)2", "note": "The precursor's carbon has no sink in the model's main runs, so any that stays shuts the face, and limits the growth by assumption. A lack of deposition by the precursor alone, or a window's upper end, is therefore no sign that it's stable. In the other limit, if its carbon can also become graphite with no barrier, which may be too easy, the precursor alone still stops up to 650 °C in rev-vdW-DF2. Other residues, or fragments that don't reach bare C, can still shut the face, so that is no sign of stability either. Near or below the simulated amounts of O*, DFT's layers rebuild the face or react, so their saturation is unsure, and a real face may go on reacting.", "rev-vdW-DF2": 0.0, "r²SCAN+rVV10": 0.0, "optB88-vdW": 0.0, "RPBE": 0.0}, {"member": "Rh(acac)3", "note": "The precursor's carbon has no sink in the model's main runs, so any that stays shuts the face, and limits the growth by assumption. A lack of deposition by the precursor alone, or a window's upper end, is therefore no sign that it's stable. In the other limit, if its carbon can also become graphite with no barrier, which may be too easy, the precursor alone still stops up to 650 °C in rev-vdW-DF2. Other residues, or fragments that don't reach bare C, can still shut the face, so that is no sign of stability either.", "rev-vdW-DF2": 0.0, "r²SCAN+rVV10": 0.0, "optB88-vdW": 0.0, "RPBE": 0.0}, {"member": "RhCl3", "note": "Any metal from the precursor by itself grows at this compound face's rates, though it would soon cover the face, so such growth may be false. In rev-vdW-DF2, if it is as volatile as RhI3, RhCl3's dose is over 10,000 times its vapour pressure at 50 to 575 °C, so it would probably just condense there. The model doesn't let it, so any growth there may be false. Near or below the simulated amounts of Cl*, DFT's layers rebuild the face or react, so their saturation is unsure, and a real face may go on reacting.", "rev-vdW-DF2": 0.0, "r²SCAN+rVV10": 0.0, "optB88-vdW": 0.0, "RPBE": 0.0}, {"member": "RhCp(CO)2", "note": "The precursor's carbon has no sink in the model's main runs, so any that stays shuts the face, and limits the growth by assumption. A lack of deposition by the precursor alone, or a window's upper end, is therefore no sign that it's stable. In the other limit, if its carbon can also become graphite with no barrier, which may be too easy, the precursor alone first goes on depositing at 475 °C in rev-vdW-DF2. Only bare C atoms and chains become graphite, so any other fragments can jam the face, and delay that by over 100 K.", "rev-vdW-DF2": 0.0, "r²SCAN+rVV10": 0.0, "optB88-vdW": 0.0}, {"member": "RhF6", "note": "AlCl2F or AlF3 or RhF4 or RhF5 leaves as fast as its vapour pressure in the model allows at 75 to 125 and 375 °C in rev-vdW-DF2; 150 to 225 and 500 to 525 °C in r²SCAN+rVV10; 125 to 175 and 425 °C in optB88-vdW; 150 °C in RPBE. That rate is an upper bound, and the pressure can be several powers of ten off, so any etching, onset or end of growth there is unsure. Near or below the simulated amounts of Cl* and F*, DFT's layers rebuild the face or react, so their saturation is unsure, and a real face may go on reacting.", "rev-vdW-DF2": 0.0, "r²SCAN+rVV10": 0.0, "optB88-vdW": 0.0, "RPBE": 0.0}, {"member": "RhH(PF3)4", "note": "Any metal from the precursor by itself grows at this compound face's rates, though it would soon cover the face, so such growth may be false. AlCl2F or AlF3 leaves as fast as its vapour pressure in the model allows at 375 °C in rev-vdW-DF2; 175 and 525 to 575 °C in r²SCAN+rVV10; 150 and 425 to 450 °C in optB88-vdW. That rate is an upper bound, and the pressure can be several powers of ten off, so any etching, onset or end of growth there is unsure. Growth counts as self-limited at 625 to 650 °C in r²SCAN+rVV10, though it's unlimited at a lower temperature. Only thresholds tell the two apart, so it may still rise in step with the dose.", "rev-vdW-DF2": 0.0, "r²SCAN+rVV10": 0.0, "optB88-vdW": 0.0, "RPBE": 0.0}, {"member": "[RhCl(CO)2]2", "note": "With shared crowding, 0 K. Any metal from the precursor by itself grows at this compound face's rates, though it would soon cover the face, so such growth may be false. The precursor's carbon has no sink in the model's main runs, so any that stays shuts the face, and limits the growth by assumption. A lack of deposition by the precursor alone, or a window's upper end, is therefore no sign that it's stable. In the other limit, if its carbon can also become graphite with no barrier, which may be too easy, the precursor alone first goes on depositing at 250 °C in rev-vdW-DF2. Only bare C atoms and chains become graphite, so any other fragments can jam the face, and delay that by over 100 K. RhCl3 (which is assumed to be as volatile as RhI3) leaves as fast as its vapour pressure in the model allows at 475 to 575 °C in rev-vdW-DF2; 550 to 650 °C in r²SCAN+rVV10; 525 to 600 °C in optB88-vdW. That rate is an upper bound, and the pressure can be several powers of ten off, so any etching, onset or end of growth there is unsure. At 225 °C in rev-vdW-DF2 the cycles don't settle, but swing, and their mean is given. Such swings need the model's uniform layer, and may not be real.", "optB88-vdW": 0.0, "RPBE": 0.0}, {"member": "[RhCl(PF3)2]2", "note": "Any metal from the precursor by itself grows at this compound face's rates, though it would soon cover the face, so such growth may be false.", "rev-vdW-DF2": 0.0, "r²SCAN+rVV10": 0.0, "optB88-vdW": 0.0, "RPBE": 0.0}]}]}